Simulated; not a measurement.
{"film": "amorphous In–Zn oxide (In:Zn = 1:1)", "defect": "one added F", "series": "Added F atoms in amorphous In–Zn oxide (In:Zn = 1:1), from site to site", "method": "Plane-wave PAW DFT in our DFT code, at the one k-point (¼, ¼, ¼) and at the film's own fixed lattice. r²SCAN found the structures, with the middle of a smooth cutoff at 330 eV in the searches and then at 540 eV. HSE06, DD-PBE0 and HISS are single points at those structures, at 510 eV. DD-PBE0 has 1/ε∞ = 0.248 of exact exchange, by the film's calculated ε∞, and HISS is a double range-separated hybrid. An even number of electrons was relaxed without spin, and then tested for a lower magnetic state in r²SCAN, but not in the hybrids. \"HSE06, relaxed\" is no single point, but has each structure converged again in HSE06. At each charge DFT relaxed starting structures about the site. Where a first round of those gave a form of the wanted sort, with an even number of electrons, a learned potential proposed more. The lowest form of that sort was taken, which needn't be the lowest in the cell. Where hops were searched, it then settled, step by step, into any lower minimum that it reaches with its charge kept, either over less than 0.2 eV or, if that minimum is no hop away, by a way no higher than its lowest hop. The film wasn't annealed about it. Only the ion F⁻ was searched, between the film's atoms or in the place of an O that it pushes out. The first starts lay within about 3.5 Å of the chosen O, and were followed wherever they relaxed to. A hop moves the defect by over 1.5 Å, or changes which anions are bonded to each other. It keeps its charge all the way, and in r²SCAN has a barrier back of at least 0.15 eV. Ways on which the charge leaves for a band weren't aimed at, and don't count. A move of under 2.5 Å counts only if the ion both loses a metal and gains one. Changing places with an O was hardly searched. A hop may only cross the void that it's in, and leaving that can take several times as much, so the lowest doesn't show how mobile it is. A hop's barrier is r²SCAN's highest saddle over the start, with no zero-point energy or correction for images. Where it has several, those within 0.1 eV of that one were tested too, and some lower ones, as where its prefactor is large. Its rate adds the waiting time over any of them that lengthens the wait by a quarter or more in some method. An untested one may still be the slowest. A rate is along that one way, and counts no time in any minimum but the start. A hop's end may fall further. A single hop may be undone, so these aren't the activation energies of diffusion. Climbing-image nudged elastic bands (NEBs) ran towards the likeliest neighbouring minima. A saddle was sought at each hump, and any that converged was relaxed down both sides, until saddles, or NEBs with no hump, joined the two ends, or a few rounds had run. The lowest hops found are given, with each sort of end in turn. Rates are from harmonic transition-state theory with quantum modes and no thermal expansion, times Skodje and Truhlar's tunnelling factor for a parabolic barrier. A prefactor is one saddle's rate divided by exp(−barrier/kT), so it includes the zero-point energy, which the barrier leaves out. Every method's rate has r²SCAN's prefactor, in which any other mode within 15 cm⁻¹ of zero counts as 15. The modes are the whole cell's, at the lower cutoff. Structures and charges are r²SCAN's. A way that was still unjoined after a few rounds of NEBs was dropped, unless those put it under every joined hop, in which case more were run. In, Ga and Zn count as bonded to O, F or N within 2.65, 2.35 and 2.5 Å, and to Cl within 0.35 more. Two anions are bonded within 2.1 Å, or 2.3 with Cl. A metal's count of O leaves out an added O₂. Its bond to O is broken or made if it passes that length by 0.15 Å on both sides.", "film's_making": "The film is modelled by 7 cubic, periodic and stoichiometric cells of 162 atoms, with no surface and no hydrogen of their own. A learned potential cooled each from a melt, at 10 K/ps from 1,900 to 700 K, at no pressure. 5 more of this film's cells were dropped for beginning to crystallise. r²SCAN relaxed the cells to zero pressure, though a cube keeps a shear stress of about 1 GPa, and aged them: it put a vacancy (neutral, and +2) or a proton at each O, or a hydride beside each metal atom, relaxed, undid that and relaxed again, and kept any form that was over 0.04 eV lower with no O–O or metal–metal bond. A wider search can still find lower ones. A sputtered or ALD film isn't made so, and its structure may differ.", "known_errors": "At 14 sites of seven such defects in two compositions, r²SCAN's search was repeated with about twice the starts and paths. Two, of F and Cl in an O's place, found lower starts and hadn't ended. Of the others' 14 lowest barriers, eight stayed within 0.05 eV, and six fell, by 3 to 23%, so a lower hop is often missed. Converged again in cells four times as large, in r²SCAN at the lower cutoff, 13 barriers moved by 0.06 eV (root mean square; 4% of their mean), and one of them by about 20%. Another, which moves 26 atoms, didn't converge there. At the same structures, 94 r²SCAN barriers, none of them O₂'s, differed in VASP by 0.05 eV (root mean square; 4% of their mean), and the oxide ion's by 9%. Against the RPA at the same structures, 131 barriers of F, Cl, N₂ and the oxide ion differed by 8% in r²SCAN, 4% in HSE06, 5% in DD-PBE0 and 14% in HISS (root mean squares, over their mean of 1.3 eV). These defects' prefactors weren't tested, and nor was the harmonic approximation.", "lab_check": "We know of no measured barrier or rate that is surely this defect's, so these values are unchecked.", "cell": {"atoms": "In36 Zn36 O90", "side_Å": 12.76, "film's_density_g/cm³": 6.32}, "site": "cell 4, site 126, an O that was chosen at random, apart from its cell's others", "charges": [{"charge": "−1", "start": {"it_is": "a fluoride ion", "its_anions": [{"atom": "F", "its_metals_(and_how_many_O_each_has)": "Zn at 2.15 Å (4 O), In at 2.17 Å (5 O), Zn at 2.29 Å (4 O), Zn at 2.42 Å (4 O)", "Bader_charge_e": -0.8}]}, "search": "21 relaxations at neighbouring places, 30 NEBs and 30 saddles, some of which may be the same", "hops": [{"hop": "F moves to another place", "its_move_Å": 2.84, "its_metals": {"kept": "Zn", "lost": "InZn2", "gained": "InZn"}, "saddles_on_the_way": 2, "film's_change": {"furthest_move": "F by 2.84 Å", "move_over_0.5_Å": "1 F and 1 O", "bonds_broken": "1 In–O and 3 Zn–O", "bonds_made": "2 In–O and 1 Zn–O"}, "saddle": {"its_unstable_mode_moves_most": "F", "its_anions": [{"atom": "F", "its_metals_(and_how_many_O_each_has)": "Zn at 1.88 Å (3 O), Zn at 2.04 Å (4 O)", "Bader_charge_e": -0.81}], "atoms_within_3.5_Å_of_the_moving_F_xyz": "F 0.00 0.00 0.00; Zn -1.72 0.75 -0.07; Zn 1.79 0.29 -0.93; O 2.13 -0.87 0.60; O -2.23 0.15 1.71; O 0.84 0.49 -2.70; O -2.27 -0.15 -1.75; In 0.89 -2.68 0.78; O -1.38 2.55 -0.84; O 0.36 -1.57 2.57; O -1.33 -2.77 0.45; O 2.06 2.29 -0.91; In 2.06 -0.08 2.56; Zn -1.12 1.28 2.86; In 0.25 2.54 -2.26; Zn -2.72 -1.91 -1.00; In -1.81 -1.84 2.37", "imaginary_wavenumber_cm⁻¹": 105}, "end": {"it_is": "a fluoride ion", "its_anions": [{"atom": "F", "its_metals_(and_how_many_O_each_has)": "Zn at 1.98 Å (3 O), In at 2.39 Å (6 O), Zn at 2.48 Å (4 O)", "Bader_charge_e": -0.8}]}, "end_over_the_start_eV": {"r²SCAN": 0.51, "HSE06": 0.45, "DD-PBE0": 0.45, "HISS": 0.38, "HSE06, relaxed": 0.44}, "barrier_eV": {"r²SCAN": 1.18, "HSE06": 1.11, "DD-PBE0": 1.12, "HISS": 1.05, "HSE06, relaxed": 1.11}, "barrier's_range_across_methods": {"eV": 0.13, "percent_of_their_mean": 12}, "zero-point_change_eV": 0.04, "other_saddles_that_slow_it": [{"over_r²SCAN's_highest_eV": {"r²SCAN": -0.11, "HSE06": -0.09, "DD-PBE0": -0.1, "HISS": -0.11}, "imaginary_wavenumber_cm⁻¹": 75, "zero-point_change_eV": 0.04, "prefactor_THz": {"100 °C": 0.93, "250 °C": 1.1, "400 °C": 1.3}}], "rates": {"100 °C": {"prefactor_THz": 3.3, "log10_of_the_rate_per_second": {"r²SCAN": -3.5, "HSE06": -2.6, "DD-PBE0": -2.6, "HISS": -1.7, "HSE06, relaxed": -2.5}, "range_in_decades": 1.8}, "250 °C": {"prefactor_THz": 4.2, "log10_of_the_rate_per_second": {"r²SCAN": 1.1, "HSE06": 1.7, "DD-PBE0": 1.7, "HISS": 2.4, "HSE06, relaxed": 1.8}, "range_in_decades": 1.3}, "400 °C": {"prefactor_THz": 4.6, "log10_of_the_rate_per_second": {"r²SCAN": 3.6, "HSE06": 4.1, "DD-PBE0": 4.1, "HISS": 4.6, "HSE06, relaxed": 4.1}, "range_in_decades": 1.0}}, "notes": ["Its rates count the other saddle given too, while the barrier and the prefactor beside them are those of r²SCAN's highest alone. A height over it is from single points at both saddles, as the search left them, with spin tested only at a narrow gap. Relaxed HSE06 takes HSE06's."]}, {"hop": "F moves to another place", "its_move_Å": 3.54, "its_metals": {"kept": "In", "lost": "Zn3", "gained": "In2"}, "saddles_on_the_way": 1, "film's_change": {"furthest_move": "F by 3.54 Å", "move_over_0.5_Å": "1 F and 2 O", "bonds_broken": "1 In–O and 2 Zn–O", "bonds_made": "1 In–O and 2 Zn–O"}, "saddle": {"its_unstable_mode_moves_most": "F", "its_anions": [{"atom": "F", "its_metals_(and_how_many_O_each_has)": "In at 1.98 Å (4 O), In at 2.14 Å (6 O)", "Bader_charge_e": -0.79}], "atoms_within_3.5_Å_of_the_moving_F_xyz": "F 0.00 0.00 0.00; In -0.51 -1.74 -0.80; In 0.39 1.84 1.03; O -1.57 0.89 1.71; O 2.48 0.61 0.50; O 1.60 -1.90 -1.01; O -0.48 2.51 -0.81; In -0.71 -0.58 2.92; O -2.64 -1.23 -1.01; In -3.19 -0.11 0.82; Zn 0.49 2.20 -2.41; In 2.97 0.10 -1.53; O 1.59 0.73 -2.98; O 0.56 1.23 3.20", "imaginary_wavenumber_cm⁻¹": 121}, "end": {"it_is": "a fluoride ion", "its_anions": [{"atom": "F", "its_metals_(and_how_many_O_each_has)": "In at 2.11 Å (5 O), In at 2.14 Å (5 O), In at 2.44 Å (6 O)", "Bader_charge_e": -0.78}]}, "end_over_the_start_eV": {"r²SCAN": 0.65, "HSE06": 0.69, "DD-PBE0": 0.69, "HISS": 0.74, "HSE06, relaxed": 0.69}, "barrier_eV": {"r²SCAN": 1.55, "HSE06": 1.48, "DD-PBE0": 1.48, "HISS": 1.42, "HSE06, relaxed": 1.47}, "barrier's_range_across_methods": {"eV": 0.13, "percent_of_their_mean": 9}, "zero-point_change_eV": 0.03, "rates": {"100 °C": {"prefactor_THz": 4.0, "log10_of_the_rate_per_second": {"r²SCAN": -8.4, "HSE06": -7.3, "DD-PBE0": -7.4, "HISS": -6.6, "HSE06, relaxed": -7.2}, "range_in_decades": 1.8}, "250 °C": {"prefactor_THz": 5.0, "log10_of_the_rate_per_second": {"r²SCAN": -2.2, "HSE06": -1.5, "DD-PBE0": -1.6, "HISS": -1.0, "HSE06, relaxed": -1.4}, "range_in_decades": 1.3}, "400 °C": {"prefactor_THz": 5.5, "log10_of_the_rate_per_second": {"r²SCAN": 1.1, "HSE06": 1.7, "DD-PBE0": 1.7, "HISS": 2.1, "HSE06, relaxed": 1.7}, "range_in_decades": 1.0}}}], "barriers_of_the_other_hops_that_were_found,_in_r²SCAN_at_the_lower_cutoff_eV": [2.1, 2.2, 2.27], "notes": ["r²SCAN's search also met a minimum 0.38 eV under the start, with the defect 4.9 Å away and 4 of the atoms moved by over 0.5 Å."]}], "note_on_the_runs": "A run of rough relaxations has up to four, with the time of all and the steps of the longest.", "run_times": ["rough r²SCAN relaxations of a search, in our DFT code, 6 runs (163 atoms): 298 to 620 s each on 4 vCPUs (AMD EPYC, Intel Xeon).", "rough r²SCAN bands, with their saddles and descents, in our DFT code, 30 runs (163 atoms): 449 to 4,905 s each on 4 vCPUs (AMD EPYC, AMD EPYC 9755, Intel Xeon).", "r²SCAN saddle search and single point, in our DFT code, 2 runs (163 atoms): 248 to 272 s each on 8 vCPUs (AMD EPYC 9755).", "single points in HSE06, DD-PBE0, HISS, with the search for lower states, in our DFT code, 4 runs (163 atoms): 37 to 38 s each on one H100.", "HSE06 saddle search and single point, in our DFT code, 2 runs (163 atoms): 28 to 32 s each on one H100.", "r²SCAN relaxation and single point, in our DFT code, 2 runs (163 atoms): 192 to 201 s each on 8 vCPUs (AMD EPYC 9755).", "HSE06 relaxation and single point, in our DFT code, 2 runs (163 atoms): 27 to 30 s each on one H100.", "the whole cell's rough r²SCAN force constants, by finite differences, in our DFT code, 4 runs (163 atoms): 179 to 204 s each on one H100.", "single points in r²SCAN, HSE06, DD-PBE0, HISS, with the search for lower states, in our DFT code, 2 runs (163 atoms): 46 to 62 s each on one H100."]}